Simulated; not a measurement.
{"formula": "MgB2S4", "space_group": "P2_1/c", "property": "Bader charges", "method": {"name": "r²SCAN, with Bader's analysis of the density", "program": "our DFT code", "known_error": "In our tests on over 100 crystals, our DFT code's and VASP's mean charges of an element differed by 0.01 e in the median, and by about 0.3 e at most, in perchlorates, where our DFT code's match a calculation with all the electrons."}, "notes": ["A Bader charge is not an oxidation state: in a salt it's usually smaller, and in an alloy it also counts how the atoms share the space.", "Our own script averages the atoms' charges, and gives any maximum of the density on a bond between two like atoms of a non-metal or metalloid to those atoms.", "The remaining notes are on the crystal's structure and ground state.", "The gap in r²SCAN is typically 20 to 30% too narrow, by our tests."], "caution": "The crystal's structure or ground state is in some doubt; see the notes after the results.", "values": {"mean_charges_e": {"Mg": 1.7, "B": 1.65, "S": -1.25}, "mean_basin_volumes_Å3": {"Mg": 6.2, "B": 3.6, "S": 27.4}}, "structure": {"cell": {"a": 6.071, "b": 14.557, "c": 6.133, "beta": 112.87}, "sites": [["Mg", "4e", 0.051, 0.1564, 0.2606], ["B", "4e", 0.45, 0.7275, 0.8793], ["B", "4e", 0.423, 0.0782, 0.888], ["S", "4e", 0.2448, 0.7413, 0.054], ["S", "4e", 0.266, 0.5341, 0.4045], ["S", "4e", 0.2954, 0.1833, 0.9978], ["S", "4e", 0.5769, 0.6058, 0.9168]], "relaxed_in": "r²SCAN", "starting_structure": "a guess, made by putting other elements into another crystal's structure, and relaxing or resizing it with learned potentials"}, "ground_state": {"method": "r²SCAN", "program": "our DFT code", "energy_above_hull_meV_per_atom": 61, "magnetic_order": "none"}, "notes_on_the_results": {"notes": ["The remaining notes are on the crystal's structure and ground state.", "The crystal's relaxation moved far from the starting structure."]}, "run_times": {"this_property": ["Our DFT code, r²SCAN single point with Bader charges (28 atoms, 96 k-points): 20 s on 16 vCPUs (AMD EPYC)."]}}